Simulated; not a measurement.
{"formula": "Cm2GeCl2", "space_group": "P-3m1", "property": "effective masses", "method": {"name": "r²SCAN+rVV10 without spin–orbit coupling or phonons, as the bare bands' conductivity masses, averaged over each edge's carriers at 300 K", "program": "The DFT code and BoltzTraP2 26.3.1", "known_error": "We have no test on magnets or on f bands, whose masses depend strongly on the functional."}, "notes": ["A carrier's mass is the harmonic mean over directions.", "The distance to the next band is the least at one k-point, among the states within 0.1 eV of the edge.", "The masses are averaged over magnetic domains.", "The moments are held in their order, which a real crystal may have lost at 300 K. Another order, even of nearly the same energy, can halve or double a heavy mass.", "In reality an actinide's 5f bands are much changed by spin–orbit coupling and by correlation, which are left out, so the figures for any edge that is made of them are only a rough guide.", "The remaining notes are on the crystal's structure and ground state.", "Nearly all the compounds of Cm from which the hull is built are copies of like elements' compounds, so a missing competing phase is likelier than usual.", "r²SCAN+rVV10 can choose the wrong magnetic order, or give one to a crystal that really has none."], "caution": "The crystal's structure or ground state is in some doubt; see the notes after the results.", "structure": {"cell": {"a": 4.192, "c": 9.019}, "sites": [["Cm", "2d", "1/3", "2/3", 0.1819], ["Ge", "1a", 0, 0, 0], ["Cl", "2d", "1/3", "2/3", 0.6473]], "relaxed_in": "r²SCAN+rVV10", "starting_structure": "a guess, made by putting other elements into another crystal's structure, with its cell estimated from like compounds, by learned potentials and a fit to DFT's volumes"}, "values": {"electron_mass_mₑ": 0.36, "electron_masses_by_direction_mₑ": {"in the ab plane": 0.27, "along c": 0.98}, "electron_density_of_states_mass_mₑ": 0.68, "effective_density_of_conduction_states_at_300_K_per_cm3": 1.4e+19, "distance_to_the_next_conduction_band_of_its_spin_eV": 0.14, "hole_mass_mₑ": 1.3, "hole_masses_by_direction_mₑ": {"in the ab plane": 0.9, "along c": 26}, "hole_density_of_states_mass_mₑ": 2.6, "effective_density_of_valence_states_at_300_K_per_cm3": 1.1e+20, "distance_to_the_next_valence_band_of_its_spin_eV": 0.01}, "ground_state": {"method": "r²SCAN+rVV10", "program": "dft", "energy_above_hull_meV_per_atom": 9, "magnetic_order": "antiferromagnetic"}, "notes_on_the_results": {"notes": ["The magnetic cell is twice as large as the crystal's primitive cell. That folds the bands, so the next band can be the same one, brought from another wavevector.", "The remaining notes are on the crystal's structure and ground state.", "In r²SCAN+rVV10, a gap as narrow as this crystal's is often half the real one, or less."]}, "run_times": {"this_property": ["r²SCAN+rVV10 single point with band energies, 6 runs (10 atoms, 432 k-points, spin-polarised): from 51 s (bands at 58 k-points) to 2.4 min (bands at 259 k-points) on 16 vCPUs (Intel Xeon), summing to 11 min.", "BoltzTraP2, band interpolation and Boltzmann transport (10 atoms, 10 bands, 668 irreducible k-points): 35 s on 4 vCPUs (AMD EPYC).", "Together these used 2.9 vCPU-hours."]}}